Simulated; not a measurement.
{"title": "Ordered monolayers of R–SH (R = butyl) on bare RuO₂(110)", "method": "Plane-wave PAW DFT in VASP 6.6.1, at 0 K with no vibrations. rev-vdW-DF2 relaxed the structures, and r²SCAN+rVV10, optB88-vdW and BEEF-vdW are single points on those. The three vdW-DFs use VASP's recommended PAW datasets at 500 eV, and r²SCAN+rVV10 harder ones at 600 eV. The single points have real-space projectors, a dipole correction and on a metal a finer mesh of k-points than the relaxations. Smearing is Gaussian, of 0.15 eV on a metal and otherwise 0.03, and energies are extrapolated to none. At each density, rigid molecules with extended chains were packed from random starts, the learned potential PET-MAD-S with D3 relaxed and varied the best of those, and DFT relaxed the lowest few. The free molecule is the lowest of up to four conformers, with its chain extended. A second search on the potential began from the lowest arrangements of the heads and their protons that it had found with ethyl tails. Where a layer seemed to lie too high it had a further start, which was built from a like layer with another tail or on a like face, or came from a longer search on the potential.", "known_errors": "This kind of calculation missed our marks against measured monolayers, each of which was compared at its measured density, or else at the one with the lowest energy per molecule. For 33 layers the change of work function was off by 0.5 to 0.6 eV (69 to 87%, by the functional), mostly too negative, which is about as poor as guessing one value. Only 8 of those were measured from a clean face, and there rev-vdW-DF2 was off by 0.4 eV (56%). The tilts of 22 were off by 23° (109%), mostly too large. The thicknesses of 13 were off by 18%, and the densities of 18 by 19%, both mostly too small. The energies are unchecked. A second, harder search of 55 random layers found a packing over 0.1 eV lower for 3 of them, by up to 0.3 eV (16%). It moved their changes of work function, which depend strongly on the packing, by about 0.14 eV (12%) on average, and by up to 1.6 eV. Finer k-points moved 16 layers' energies by at most 0.02 eV (0.3% on average). The layer is a perfect crystal with at most three molecules in its cell, on a flat face. So small a cell can space the heads unevenly, which overstates a layer's crowding. A real layer has disordered chains, domains and pinholes, and may rebuild the face, as thiolates do on Cu, Ag and Au by binding adatoms. The search started from the stated form of the head, with acidic protons free to move, so another form may be lower. No barrier to forming the layer, or to its falling apart, was calculated. The energies leave out the entropy that a gas loses on binding, and any solvent, so they don't by themselves say which density forms. ", "face": {"name": "bare RuO₂(110)", "made": "The slab was cut from the bulk crystal, with 3 trilayers. The lowest is held at the bulk's places. It keeps the lattice constants of r²SCAN+rVV10, and was relaxed again in each layer's own cell.", "caveat": "This slab's lowest state is magnetic in r²SCAN+rVV10, and more weakly so in RPBE, which wasn't checked against a measurement. The values here are with no spin."}, "molecule": {"formula": "C₄H₁₀S", "smiles": "SCCCC", "R": "butyl"}, "equation": "R–SH → RS* + H*", "notation": "* marks what is on the face, and a negative energy is downhill from the clean face and the gas. The H* is on one of the face's anions. A tilt is from the face's normal, and the thickness runs from the clean face's highest atom to each molecule's highest, both other than H, and is averaged over the cell's molecules. The change of work function is that of the vacuum level over the face, against that under the slab.", "layers": [{"molecules_per_nm²": 5.1, "area_per_molecule_Å²": 19.6, "molecules_in_the_cell": 2, "k_points": "7×7", "energy_of_the_equation_per_molecule_eV": {"rev-vdW-DF2": -2.11, "r²SCAN+rVV10": -2.3, "optB88-vdW": -2.26, "BEEF-vdW": -1.59}, "energy_per_area_in_rev-vdW-DF2_eV_per_nm²": -10.7, "change_of_work_function_eV": {"rev-vdW-DF2": -2.23, "r²SCAN+rVV10": -2.23, "optB88-vdW": -2.22, "BEEF-vdW": -2.15}, "work_function_of_the_clean_slab_eV": {"rev-vdW-DF2": 5.68, "r²SCAN+rVV10": 5.61, "optB88-vdW": 5.75, "BEEF-vdW": 5.78}, "tilt_of_each_tail_degrees": [11, 14], "thickness_Å": 6.1, "gauche_bonds_within_the_cell's_tails": 0, "each_molecule's_bonds_to_the_face_Å": ["S–Ru 2.32", "S–Ru 2.32"], "packings_relaxed_with_the_potential": 440, "DFT's_other_packings_above_it_eV_per_molecule": [0.07, 0.12], "doubts": ["Some of these results are doubtful; see the notes after them."], "notes_on_the_results": {"doubts": ["A run with spin in rev-vdW-DF2, on the relaxations' k-points, kept 1.1 μB a cell, which the values leave out."]}}, {"molecules_per_nm²": 3.4, "area_per_molecule_Å²": 29.4, "molecules_in_the_cell": 2, "k_points": "5×7", "energy_of_the_equation_per_molecule_eV": {"rev-vdW-DF2": -2.33, "r²SCAN+rVV10": -2.51, "optB88-vdW": -2.5, "BEEF-vdW": -1.8}, "energy_per_area_in_rev-vdW-DF2_eV_per_nm²": -7.9, "change_of_work_function_eV": {"rev-vdW-DF2": -0.84, "r²SCAN+rVV10": -0.75, "optB88-vdW": -0.82, "BEEF-vdW": -0.75}, "work_function_of_the_clean_slab_eV": {"rev-vdW-DF2": 5.68, "r²SCAN+rVV10": 5.61, "optB88-vdW": 5.75, "BEEF-vdW": 5.78}, "tilt_of_each_tail_degrees": [48, 56], "thickness_Å": 4.4, "gauche_bonds_within_the_cell's_tails": 0, "each_molecule's_bonds_to_the_face_Å": ["S–Ru 2.33", "S–Ru 2.34"], "packings_relaxed_with_the_potential": 407, "DFT's_other_packings_above_it_eV_per_molecule": [0.02, 0.09], "doubts": ["Some of these results are doubtful; see the notes after them."], "notes_on_the_results": {"doubts": ["A run with spin in rev-vdW-DF2, on the relaxations' k-points, kept 0.8 μB a cell, which the values leave out."]}}, {"molecules_per_nm²": 2.55, "area_per_molecule_Å²": 39.2, "molecules_in_the_cell": 1, "k_points": "7×7", "energy_of_the_equation_per_molecule_eV": {"rev-vdW-DF2": -2.61, "r²SCAN+rVV10": -2.82, "optB88-vdW": -2.78, "BEEF-vdW": -2.02}, "energy_per_area_in_rev-vdW-DF2_eV_per_nm²": -6.6, "change_of_work_function_eV": {"rev-vdW-DF2": -0.92, "r²SCAN+rVV10": -0.85, "optB88-vdW": -0.92, "BEEF-vdW": -0.83}, "work_function_of_the_clean_slab_eV": {"rev-vdW-DF2": 5.67, "r²SCAN+rVV10": 5.6, "optB88-vdW": 5.75, "BEEF-vdW": 5.78}, "tilt_of_each_tail_degrees": [69], "thickness_Å": 3.1, "gauche_bonds_within_the_cell's_tails": 0, "each_molecule's_bonds_to_the_face_Å": ["S–Ru 2.30"], "packings_relaxed_with_the_potential": 182, "DFT's_other_packings_above_it_eV_per_molecule": [0.04, 0.04, 0.06, 0.08], "doubts": ["Some of these results are doubtful; see the notes after them."], "notes_on_the_results": {"doubts": ["A run with spin in rev-vdW-DF2, on the relaxations' k-points, kept 1.2 μB a cell, which the values leave out."]}}], "between_the_densities": {"molecules_per_nm²_with_the_lowest_energy_per_molecule": {"rev-vdW-DF2": 2.55, "r²SCAN+rVV10": 2.55, "optB88-vdW": 2.55, "BEEF-vdW": 2.55}, "one_density_is_within_0.05_eV_of_the_lowest_in_every_method": true, "energy_of_each_added_molecule_eV": {"from 2.55 to 3.40 per nm²": {"rev-vdW-DF2": -1.5, "r²SCAN+rVV10": -1.6, "optB88-vdW": -1.6, "BEEF-vdW": -1.2}, "from 3.40 to 5.10 per nm²": {"rev-vdW-DF2": -1.7, "r²SCAN+rVV10": -1.9, "optB88-vdW": -1.8, "BEEF-vdW": -1.2}}, "note": "An added molecule's energy is a small difference between two layers, which magnifies their errors several times."}, "structure_of_one_layer": {"molecules_per_nm²": 5.1, "cell_Å": [[5.139, -3.485, 0.0], [3.544, 5.227, 0.0], [0.0, 0.0, 36.0]], "atoms_Å": ["O 2.57 -1.74 1.00 held", "Ru 4.34 0.87 2.23 held", "Ru 3.85 -2.61 2.23 held", "O 6.32 1.02 2.23 held", "O 4.94 -1.02 2.23 held", "O 2.57 -1.74 3.46 held", "O 4.34 0.87 4.16", "Ru 2.57 -1.74 5.38", "Ru 3.06 1.74 5.41", "O 4.54 -1.60 5.39", "O 4.14 3.34 5.38", "O 4.34 0.87 6.66", "O 5.14 -3.49 7.31", "Ru 4.36 0.88 8.68", "Ru 1.28 -0.87 8.51", "O 3.75 2.76 8.64", "O 2.36 0.72 8.64", "O 5.13 -3.48 9.85", "O 0.00 -0.00 1.00 held", "Ru 1.77 2.61 2.23 held", "Ru 1.28 -0.87 2.23 held", "O 3.75 2.76 2.23 held", "O 2.37 0.73 2.23 held", "O 0.00 -0.00 3.46 held", "O 6.91 -0.87 4.16", "Ru 5.14 -3.49 5.38", "Ru 5.63 -0.00 5.41", "O 1.97 0.14 5.38", "O 6.71 1.60 5.39", "O 6.92 -0.87 6.65", "O 2.57 -1.73 7.31", "Ru 6.90 -0.88 8.67", "Ru 3.85 -2.61 8.50", "O 6.33 1.04 8.60", "O 4.93 -1.04 8.60", "O 2.58 -1.74 9.85", "S 6.80 -0.61 10.97", "C 6.28 -2.01 12.04", "C 6.89 -1.98 13.44", "C 5.95 -2.57 14.49", "C 6.59 -2.65 15.87", "H 6.54 -2.93 11.50", "H 5.18 -1.96 12.08", "H 7.84 -2.54 13.44", "H 7.15 -0.94 13.74", "H 5.03 -1.95 14.53", "H 5.62 -3.57 14.16", "H 7.49 -3.28 15.85", "H 5.90 -3.08 16.62", "H 6.89 -1.65 16.23", "S 4.49 0.56 10.98", "C 5.00 1.90 12.11", "C 5.43 1.38 13.47", "C 5.47 2.48 14.53", "C 5.96 1.97 15.88", "H 4.12 2.57 12.19", "H 5.79 2.47 11.60", "H 4.76 0.57 13.82", "H 6.44 0.94 13.38", "H 6.11 3.31 14.18", "H 4.45 2.91 14.65", "H 5.30 1.17 16.27", "H 6.00 2.77 16.64", "H 6.97 1.54 15.80", "H 4.70 -4.12 10.44", "H 3.03 -1.06 10.40"]}, "run_times": ["rev-vdW-DF2 relaxation of a molecule in VASP, with the learned potential PET-MAD-S choosing the steps, 2 runs (15 atoms): 190 to 277 s each on 32 vCPUs (AMD EPYC).", "single points of a molecule in VASP, in rev-vdW-DF2, optB88-vdW, BEEF-vdW (15 atoms): 207 s on 32 vCPUs (Intel Xeon).", "single points of a molecule in VASP, in r²SCAN+rVV10 (15 atoms): 176 s on 32 vCPUs (Intel Xeon).", "search over packings with the learned potential PET-MAD-S and D3, 12 runs (54 to 84 atoms): 318 to 723 s each on 32 vCPUs (AMD EPYC, Intel Xeon).", "rev-vdW-DF2 relaxation in VASP, with the learned potential PET-MAD-S choosing the steps, 15 runs (51 to 84 atoms): 1,212 to 3,221 s each on 32 vCPUs (AMD EPYC, Intel Xeon).", "rev-vdW-DF2 relaxation in VASP, with the learned potential PET-MAD-S choosing the steps, 4 runs (36 atoms): 1,250 to 4,029 s each on 16 vCPUs (AMD EPYC, Intel Xeon).", "single points in VASP, in rev-vdW-DF2, optB88-vdW, BEEF-vdW, 7 runs (51 to 84 atoms): 2,111 to 5,656 s each on 32 vCPUs (AMD EPYC, Intel Xeon).", "single points in VASP, in r²SCAN+rVV10, 6 runs (36 to 84 atoms): 2,671 to 9,853 s each on 32 vCPUs (AMD EPYC, Intel Xeon).", "single points in VASP, in rev-vdW-DF2, with spin, 3 runs (51 to 84 atoms): 1,146 to 3,959 s each on 32 vCPUs (AMD EPYC, Intel Xeon).", "single points in VASP, in rev-vdW-DF2, optB88-vdW, BEEF-vdW, 2 runs (36 atoms): 2,293 to 3,758 s each on 16 vCPUs (AMD EPYC).", "search over packings with the learned potential PET-MAD-S and D3, 6 runs (45 to 51 atoms): 127 to 279 s each on 16 vCPUs (AMD EPYC, Intel Xeon)."]}